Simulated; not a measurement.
{"material": "P6₃/mmc Lu(0001) on P2₁/c ZrO₂(110)", "family": "metals on semiconductors and insulators", "design": {"substrate": "ZrO2", "film": "Lu", "fit": 1}, "method": "One abrupt interface between two stoichiometric slabs in vacuum, at 0 K, with the film strained to the substrate. Indices are on the axes of each space group's standard setting. Each crystal was relaxed beforehand in r²SCAN+rVV10 in VASP. The learned potential PET-MAD ranked its faces and endings, and with D3 chose the arrangement, and but for magnetic metals and some other magnets set the film's thinning and inner displacements and each slab's far face, which DFT holds as they are. r²SCAN+rVV10 in our DFT code (PAW, 480 eV, dipole correction) relaxed up to 6 Å on each side of the interface, and the same atoms of each slab alone, for up to three pairs of endings. The values are those of the pair with the highest work of separation less the cost of its two cuts, which is the potential's less what the bare slabs gain in DFT. Band edges are those of the unstrained bulk crystals in HSE06, plus any spin–orbit shift from r²SCAN in VASP, lined up by the atoms' potentials in each slab's middle, and followed to the interface along any field there.", "check_against_measurements": {"summary": "The barriers were compared with published measurements on 249 pairs, whatever face was measured and with a pair's two barriers related by its measured gap, and were 0.45 eV off for electrons and 0.53 for holes (root mean square), with the largest misses on wide gaps. Their differences between two substrates under one metal beat predicting none, though for electrons only narrowly without the gaps of over 5 eV, but those between two metals on one substrate didn't: they were 0.44 eV off against 0.38, though 70% of those measured at 0.2 eV or more had the right sign. The works were compared with those of 62 pairs, mostly from liquid drops on ceramics or glass and then raised by 28% (the median by which the solid metals' calculated surface energies exceed their liquids' measured surface tensions), and were 0.76 J/m² too high on average, most of all on nitrides, SiC and diamond, and their differences were worse than predicting none (1.04 against 0.54 J/m²). The dipole is unchecked. Where two metals' barriers were calculated to differ by 0.65 eV or more, the measured difference was typically a third of that, so a ranking of metals is the calculation's, and may not hold in real contacts. The 25 electron barriers that were calculated at 0.6 eV or less, with 1.5 eV or more for holes, were 0.5 eV too low on average. About a fifth of the library was added after this comparison: most of its magnets, ordered alloys and semimetals, every crystal of over 24 atoms, and those with Pr, Nd or a noble gas. Eleven electron barriers with those metals, seven of them Cr's, were then 0.77 eV off, or 0.43 without Cr on BN, which was 2.2 eV too low. Three more were stopped unfinished.", "properties": {"electron barrier": {"bar": "missed, with an error in a change of substrate of 0.63 eV, against a bar of 0.40 and 1.31 for predicting no change", "least_change_taken_as_resolved": "0.65 eV"}, "hole barrier": {"bar": "missed, with an error in a change of substrate of 0.80 eV, against a bar of 0.40 and 1.71 for predicting no change", "least_change_taken_as_resolved": "0.8 eV"}}, "failed": {"a barrier's change between two metals on one substrate": "an error of 0.44 eV, against a bar of 0.40 and 0.38 for predicting no change", "work of separation": "an error in a change of 1.04 J/m², against a bar of 0.45 and 0.54 for predicting no change"}}, "known_limit": "Against measurements of liquid metals on crystals with a gap, this method's works of separation did worse than predicting no change. They are those of ideal, clean faces, and can be many times the measured ones, above all on diamond, SiC and nitrides. Where our DFT code holds a lanthanide's 4f shell in the core, it uses pslibrary's PAW files with an added f projector. That projector was set by agreement with VASP, so a repeat in VASP isn't wholly independent.", "warnings": ["The 4f electrons of Lu are held in the core, as for a trivalent atom, by pslibrary's PAW files with an added f projector that was set by agreement with VASP.", "Nothing tests how far the two crystals would react in time, or whether this interface could be grown. Other faces, endings or oxygen contents can give very different values."], "caution": "Some of these results are doubtful; see the notes after them.", "substrate": {"formula": "ZrO2", "space_group": "P2_1/c", "lattice_lengths_A": [5.141, 5.22, 5.318], "face": "(110)", "cells_in_the_ending": 1, "outer_planes_before_relaxing": "ZrO₃, Zr at 0.5 Å, O at 0.8 Å, O at 1.5 Å", "on_the_relaxed_bare_face": "each element's outermost atom lies at a depth of 0.0 Å for O and 0.4 Å for Zr", "hse06_gap_eV": 5.2, "r2scan_rvv10_gap_without_spin_orbit_coupling_eV": 4.13, "spin_orbit_coupling_included": true, "bare_ionisation_energy_eV": 6.92, "bare_electron_affinity_eV": 1.72}, "film": {"formula": "Lu", "space_group": "P6_3/mmc", "lattice_lengths_A": [3.5, 3.5, 5.46], "face": "(0001)", "cells_in_the_ending": 1, "outer_planes_before_relaxing": "Lu, Lu at 2.7 Å", "note": "The lattice lengths are the unstrained crystal's, and the bare levels the strained film's.", "bare_work_function_eV": 3.61}, "fit": "11 cells of Lu(0001) on 3 of ZrO₂(110), with [5-4-10] along [1-1-1], in 116.1 Å² and 235 atoms; the film is strained by +2.9% and −3.3% in the plane and +0.1% along its normal", "values": {"electron_barrier_eV": 0.63, "hole_barrier_eV": 4.58, "work_of_separation_J_per_m2": 2.19, "shortest_distance_across_A": 2.1, "interface_dipole_eV": 1.27}, "standard_errors": {}, "definitions": {"electron_barrier_eV": "The substrate's conduction edge less the Fermi level.", "hole_barrier_eV": "The Fermi level less the substrate's valence edge.", "work_of_separation_J_per_m2": "The energy to part the interface into two relaxed slabs, with the film still strained.", "shortest_distance_across_A": "The shortest distance between an atom of the substrate and one of the film.", "interface_dipole_eV": "How far joining raises the film's levels against the substrate's, from where a common vacuum level puts them."}, "search": ["the learned potential PET-MAD, with D3's dispersion, relaxed 32 placings, and has a work of separation of 2.28 J/m² for this one", "ZrO₂ ends, before relaxing and in one cell of its face, in ZrO₃, Zr at 0.5 Å, O at 0.8 Å, O at 1.5 Å", "Lu ends, before relaxing and in one cell of its face, in Lu, Lu at 2.7 Å"], "other_endings": [], "bonding": "shortest distance across 2.10 Å (Lu–O, the film's atom first); contacts within 1.17 times their covalent radii and 0.7 Å of both atoms' shortest: Lu–O 13.8 per nm² at 2.10–2.79 Å, Lu–Zr 2.6 per nm² at 3.09–3.16 Å", "structure": {"cell_A": [[-6.149, 7.28, 0.0], [-9.806, -7.28, 0.0], [0.0, 0.0, 43.2]], "symbols": "O O O Zr Zr O O Zr Zr O O O O O O Zr Zr O O Zr Zr O O O O O O Zr Zr O O Zr Zr O O O O O O Zr Zr O O Zr Zr O O O O O O Zr Zr O O Zr Zr O O O O O O Zr Zr O O Zr Zr O O O O O O Zr Zr O O Zr Zr O O O O O O Zr Zr O O Zr Zr O O O O O O Zr Zr O O Zr Zr O O O O O O Zr Zr O O Zr Zr O O O O O O Zr Zr O O Zr Zr O O O O O O Zr Zr O O Zr Zr O O O O O O Zr Zr O O Zr Zr O O O O O O Zr Zr O O Zr Zr O O O O O O Zr Zr O O Zr Zr O O O Lu Lu Lu Lu Lu Lu Lu Lu Lu Lu Lu Lu Lu Lu Lu Lu Lu Lu Lu Lu Lu Lu Lu Lu Lu Lu Lu Lu Lu Lu Lu Lu Lu Lu Lu Lu Lu Lu Lu Lu Lu Lu Lu Lu Lu Lu Lu Lu Lu Lu Lu Lu Lu Lu Lu", "substrate_atoms": 180, "positions_from_the_learned_potential_A": [[-7.86, 4.17, 6.78], [-4.23, -3.01, 6.84], [-1.4, -0.11, 6.91], [-9.2, 2.59, 7.16], [-2.95, -1.35, 7.28], [-9.33, 0.49, 7.12], [-5.56, 2.27, 8.28], [-6.53, 4.09, 8.41], [-5.7, 0.22, 8.56], [-8.2, 2.71, 8.81], [-4.43, -1.46, 8.87], [-7.94, 5.72, 8.99], [-6.9, 0.65, 10.34], [-9.55, 0.74, 10.42], [-6.54, 3.64, 10.51], [-3.04, -1.03, 10.65], [-8.27, 2.4, 10.85], [-9.2, 4.22, 11.09], [-4.79, -1.31, 11.82], [-5.68, 0.51, 12.13], [-4.79, -3.32, 12.32], [-2.13, -0.69, 12.43], [-9.71, 2.19, 12.54], [-7.05, 2.24, 12.59], [-6.91, 4.42, 13.98], [-9.57, 4.47, 14.04], [-5.68, 0.07, 14.14], [-8.34, 2.69, 14.25], [-2.13, -1.13, 14.44], [-8.34, 0.69, 14.75], [-10.11, 2.43, 15.46], [-4.85, -3.02, 15.77], [-10.11, 0.43, 15.96], [-7.45, 3.06, 16.07], [-3.56, -1.35, 16.18], [-7.05, 5.98, 16.23], [-6.08, 0.88, 17.62], [-8.74, 0.94, 17.67], [-4.85, -3.47, 17.78], [-2.19, -0.84, 17.89], [-7.45, 2.61, 18.08], [-8.34, 4.44, 18.39], [-3.96, -1.11, 19.14], [-10.15, 0.74, 19.34], [-10.08, 4.16, 19.57], [-1.27, -0.52, 19.73], [-8.84, 2.38, 19.88], [-6.22, 2.48, 19.92], [-6.05, 4.63, 21.36], [-8.7, 4.63, 21.31], [-10.11, 0.24, 21.35], [-7.44, 2.97, 21.58], [-7.34, 6.38, 21.76], [-7.38, 0.98, 22.2], [-9.36, 2.6, 23.01], [-3.94, -2.74, 23.02], [-9.2, 0.54, 23.12], [-6.68, 3.48, 23.6], [-2.57, -1.19, 23.4], [-6.06, 6.3, 23.66], [-12.34, -3.11, 6.78], [-5.06, 4.27, 6.84], [-12.04, -0.11, 6.91], [-3.88, 2.59, 7.16], [-13.59, -1.35, 7.28], [-4.01, 0.49, 7.12], [-10.05, -5.01, 8.28], [-11.02, -3.19, 8.41], [-0.38, 0.22, 8.56], [-2.88, 2.71, 8.81], [-5.26, 5.82, 8.87], [-12.43, -1.56, 8.99], [-1.58, 0.65, 10.34], [-4.23, 0.74, 10.42], [-11.03, -3.64, 10.51], [-13.68, -1.03, 10.65], [-2.95, 2.4, 10.85], [-3.88, 4.22, 11.09], [-5.62, 5.97, 11.82], [-10.16, -6.77, 12.13], [-5.62, 3.96, 12.32], [-12.77, -0.69, 12.43], [-4.39, 2.19, 12.54], [-11.54, -5.04, 12.59], [-11.4, -2.86, 13.98], [-4.25, 4.47, 14.04], [-0.36, 0.07, 14.14], [-3.02, 2.69, 14.25], [-12.77, -1.13, 14.44], [-3.02, 0.69, 14.75], [-4.79, 2.43, 15.46], [-5.68, 4.26, 15.77], [-4.79, 0.43, 15.96], [-11.94, -4.22, 16.07], [-14.2, -1.35, 16.18], [-11.54, -1.3, 16.23], [-0.76, 0.88, 17.62], [-3.42, 0.94, 17.67], [-5.68, 3.81, 17.78], [-12.82, -0.84, 17.89], [-11.94, -4.67, 18.08], [-12.82, -2.84, 18.39], [-14.59, -1.1, 19.15], [-4.85, 0.73, 19.38], [-4.78, 4.17, 19.6], [-11.95, -0.45, 19.71], [-3.55, 2.39, 19.83], [-10.7, -4.83, 19.87], [-10.58, -2.63, 21.21], [-13.19, -2.6, 21.32], [-4.85, 0.29, 21.4], [-11.97, -4.35, 21.54], [-11.87, -0.93, 21.68], [-2.15, 0.91, 22.02], [-3.96, 2.64, 22.75], [-4.75, 4.52, 23.15], [-3.84, 0.6, 23.16], [-10.9, -4.08, 23.33], [-13.25, -1.07, 23.35], [-10.58, -1.1, 23.51], [-7.03, -3.11, 6.78], [-9.54, -3.01, 6.84], [-6.72, -0.11, 6.91], [-8.37, -4.69, 7.16], [-8.27, -1.35, 7.28], [-14.65, 0.49, 7.12], [-10.88, 2.27, 8.28], [-5.7, -3.19, 8.41], [-11.02, 0.22, 8.56], [-7.37, -4.57, 8.81], [-9.75, -1.46, 8.87], [-7.11, -1.56, 8.99], [-12.22, 0.65, 10.34], [-14.87, 0.74, 10.42], [-5.71, -3.64, 10.51], [-8.36, -1.03, 10.65], [-7.43, -4.88, 10.85], [-8.37, -3.06, 11.09], [-10.11, -1.31, 11.82], [-11.0, 0.51, 12.13], [-10.11, -3.32, 12.32], [-7.45, -0.69, 12.43], [-8.88, -5.09, 12.54], [-12.37, 2.24, 12.59], [-6.08, -2.86, 13.98], [-8.74, -2.81, 14.04], [-10.99, 0.07, 14.14], [-7.51, -4.58, 14.25], [-7.45, -1.13, 14.44], [-13.65, 0.69, 14.75], [-9.28, -4.85, 15.46], [-10.16, -3.02, 15.77], [-9.28, -6.85, 15.96], [-6.62, -4.22, 16.07], [-8.88, -1.35, 16.18], [-6.22, -1.3, 16.23], [-11.4, 0.88, 17.62], [-14.06, 0.94, 17.67], [-10.16, -3.47, 17.78], [-7.51, -0.84, 17.89], [-6.62, -4.67, 18.08], [-7.5, -2.84, 18.39], [-9.3, -1.11, 19.07], [-9.35, -6.57, 19.35], [-9.3, -3.08, 19.54], [-6.64, -0.47, 19.76], [-8.02, -4.88, 19.86], [-11.5, 2.44, 19.84], [-5.29, -2.77, 21.36], [-7.9, -2.59, 21.27], [-9.36, -6.88, 21.41], [-6.69, -4.35, 21.37], [-6.55, -0.9, 21.78], [-12.67, 1.01, 22.03], [-8.0, -4.51, 23.09], [-9.29, -2.8, 22.94], [-14.44, 0.65, 23.11], [-5.44, -3.6, 24.34], [-8.0, -1.19, 23.49], [-5.21, -1.04, 23.46], [-12.09, -0.55, 36.42], [-11.91, 1.47, 33.78], [-12.08, -0.54, 31.06], [-11.91, 1.47, 28.15], [-12.0, -0.7, 25.19], [-15.55, 0.11, 36.42], [-9.22, -5.15, 33.78], [-15.54, 0.12, 31.06], [-9.18, -5.13, 28.34], [-15.31, -0.14, 25.98], [-10.75, -3.86, 36.42], [-10.56, -1.84, 33.78], [-10.74, -3.85, 31.06], [-10.71, -1.93, 28.22], [-10.73, -4.32, 25.45], [-7.86, 4.75, 36.42], [-1.53, -0.52, 33.78], [-7.85, 4.75, 31.06], [-1.36, -0.57, 28.48], [-7.62, 5.08, 25.06], [-3.06, 0.78, 36.42], [-2.87, 2.79, 33.78], [-3.05, 0.78, 31.06], [-2.76, 2.68, 28.65], [-3.08, 0.67, 26.32], [-4.4, 4.08, 36.42], [-14.02, -1.18, 33.78], [-4.39, 4.09, 31.06], [-13.92, -1.17, 28.57], [-4.0, 3.95, 26.32], [-9.97, 2.1, 36.42], [-9.79, 4.11, 33.78], [-9.97, 2.11, 31.06], [-9.8, 4.35, 28.21], [-10.04, 2.53, 25.49], [-5.17, -1.87, 36.42], [-4.99, 0.14, 33.78], [-5.16, -1.87, 31.06], [-5.26, 0.27, 28.4], [-5.41, -1.63, 25.56], [-6.52, 1.44, 36.42], [-6.33, 3.45, 33.78], [-6.51, 1.44, 31.06], [-6.43, 3.53, 28.24], [-6.41, 1.95, 25.25], [-7.29, -4.52, 36.42], [-7.1, -2.5, 33.78], [-7.28, -4.51, 31.06], [-7.13, -2.55, 28.31], [-7.27, -4.42, 25.31], [-8.63, -1.21, 36.42], [-8.45, 0.8, 33.78], [-8.62, -1.2, 31.06], [-8.54, 0.89, 28.21], [-8.7, -1.27, 25.74]], "relaxed_positions_A": [[-7.86, 4.17, 6.78], [-4.23, -3.01, 6.84], [-1.4, -0.11, 6.91], [-9.2, 2.59, 7.16], [-2.95, -1.35, 7.28], [-9.33, 0.49, 7.12], [-5.56, 2.27, 8.28], [-6.53, 4.09, 8.41], [-5.7, 0.22, 8.56], [-8.2, 2.71, 8.81], [-4.43, -1.46, 8.87], [-7.94, 5.72, 8.99], [-6.9, 0.65, 10.34], [-9.55, 0.74, 10.42], [-6.54, 3.64, 10.51], [-3.04, -1.03, 10.65], [-8.27, 2.4, 10.85], [-9.2, 4.22, 11.09], [-4.79, -1.31, 11.82], [-5.68, 0.51, 12.13], [-4.79, -3.32, 12.32], [-2.13, -0.69, 12.43], [-9.71, 2.19, 12.54], [-7.05, 2.24, 12.59], [-6.91, 4.42, 13.98], [-9.57, 4.47, 14.04], [-5.68, 0.07, 14.14], [-8.34, 2.69, 14.25], [-2.13, -1.13, 14.44], [-8.34, 0.69, 14.75], [-10.11, 2.43, 15.46], [-4.85, -3.02, 15.77], [-10.11, 0.43, 15.96], [-7.45, 3.06, 16.07], [-3.56, -1.35, 16.18], [-7.05, 5.98, 16.23], [-6.08, 0.88, 17.62], [-8.74, 0.94, 17.67], [-4.85, -3.47, 17.78], [-2.19, -0.84, 17.89], [-7.45, 2.61, 18.08], [-8.34, 4.44, 18.39], [-3.99, -1.13, 19.08], [-10.16, 0.73, 19.37], [-10.07, 4.16, 19.59], [-1.3, -0.51, 19.72], [-8.84, 2.38, 19.87], [-6.21, 2.49, 19.92], [-6.05, 4.63, 21.4], [-8.72, 4.65, 21.29], [-10.14, 0.27, 21.36], [-7.42, 2.98, 21.64], [-7.36, 6.37, 21.81], [-7.25, 1.03, 22.33], [-9.31, 2.62, 23.02], [-3.95, -2.74, 22.98], [-9.15, 0.5, 23.1], [-6.77, 3.52, 23.66], [-2.6, -1.22, 23.43], [-6.1, 6.33, 23.7], [-12.34, -3.11, 6.78], [-5.06, 4.27, 6.84], [-12.04, -0.11, 6.91], [-3.88, 2.59, 7.16], [-13.59, -1.35, 7.28], [-4.01, 0.49, 7.12], [-10.05, -5.01, 8.28], [-11.02, -3.19, 8.41], [-0.38, 0.22, 8.56], [-2.88, 2.71, 8.81], [-5.26, 5.82, 8.87], [-12.43, -1.56, 8.99], [-1.58, 0.65, 10.34], [-4.23, 0.74, 10.42], [-11.03, -3.64, 10.51], [-13.68, -1.03, 10.65], [-2.95, 2.4, 10.85], [-3.88, 4.22, 11.09], [-5.62, 5.97, 11.82], [-10.16, -6.77, 12.13], [-5.62, 3.96, 12.32], [-12.77, -0.69, 12.43], [-4.39, 2.19, 12.54], [-11.54, -5.04, 12.59], [-11.4, -2.86, 13.98], [-4.25, 4.47, 14.04], [-0.36, 0.07, 14.14], [-3.02, 2.69, 14.25], [-12.77, -1.13, 14.44], [-3.02, 0.69, 14.75], [-4.79, 2.43, 15.46], [-5.68, 4.26, 15.77], [-4.79, 0.43, 15.96], [-11.94, -4.22, 16.07], [-14.2, -1.35, 16.18], [-11.54, -1.3, 16.23], [-0.76, 0.88, 17.62], [-3.42, 0.94, 17.67], [-5.68, 3.81, 17.78], [-12.82, -0.84, 17.89], [-11.94, -4.67, 18.08], [-12.82, -2.84, 18.39], [-14.61, -1.11, 19.12], [-4.85, 0.72, 19.42], [-4.78, 4.17, 19.68], [-11.95, -0.45, 19.69], [-3.55, 2.38, 19.78], [-10.7, -4.83, 19.86], [-10.58, -2.61, 21.17], [-13.17, -2.57, 21.29], [-4.8, 0.19, 21.37], [-12.01, -4.37, 21.52], [-11.89, -0.95, 21.69], [-2.16, 0.91, 22.05], [-4.1, 2.61, 22.49], [-4.76, 4.39, 23.38], [-3.88, 0.67, 23.21], [-10.91, -4.11, 23.25], [-13.27, -1.06, 23.39], [-10.57, -1.12, 23.52], [-7.03, -3.11, 6.78], [-9.54, -3.01, 6.84], [-6.72, -0.11, 6.91], [-8.37, -4.69, 7.16], [-8.27, -1.35, 7.28], [-14.65, 0.49, 7.12], [-10.88, 2.27, 8.28], [-5.7, -3.19, 8.41], [-11.02, 0.22, 8.56], [-7.37, -4.57, 8.81], [-9.75, -1.46, 8.87], [-7.11, -1.56, 8.99], [-12.22, 0.65, 10.34], [-14.87, 0.74, 10.42], [-5.71, -3.64, 10.51], [-8.36, -1.03, 10.65], [-7.43, -4.88, 10.85], [-8.37, -3.06, 11.09], [-10.11, -1.31, 11.82], [-11.0, 0.51, 12.13], [-10.11, -3.32, 12.32], [-7.45, -0.69, 12.43], [-8.88, -5.09, 12.54], [-12.37, 2.24, 12.59], [-6.08, -2.86, 13.98], [-8.74, -2.81, 14.04], [-10.99, 0.07, 14.14], [-7.51, -4.58, 14.25], [-7.45, -1.13, 14.44], [-13.65, 0.69, 14.75], [-9.28, -4.85, 15.46], [-10.16, -3.02, 15.77], [-9.28, -6.85, 15.96], [-6.62, -4.22, 16.07], [-8.88, -1.35, 16.18], [-6.22, -1.3, 16.23], [-11.4, 0.88, 17.62], [-14.06, 0.94, 17.67], [-10.16, -3.47, 17.78], [-7.51, -0.84, 17.89], [-6.62, -4.67, 18.08], [-7.5, -2.84, 18.39], [-9.31, -1.11, 19.03], [-9.37, -6.58, 19.38], [-9.3, -3.08, 19.56], [-6.69, -0.43, 19.76], [-8.02, -4.89, 19.85], [-11.51, 2.45, 19.82], [-5.3, -2.76, 21.33], [-7.9, -2.6, 21.23], [-9.4, -6.89, 21.4], [-6.69, -4.36, 21.4], [-6.56, -0.9, 21.79], [-12.73, 0.97, 21.95], [-8.04, -4.52, 23.05], [-9.3, -2.81, 22.89], [-14.47, 0.6, 23.08], [-5.55, -3.63, 24.19], [-7.98, -1.26, 23.51], [-5.23, -1.04, 23.46], [-12.21, -0.51, 36.5], [-12.03, 1.5, 33.87], [-12.2, -0.51, 31.15], [-12.02, 1.47, 28.13], [-12.01, -0.66, 25.15], [-15.67, 0.15, 36.5], [-9.34, -5.12, 33.87], [-15.66, 0.16, 31.15], [-9.34, -5.06, 28.39], [-15.33, -0.05, 25.97], [-10.87, -3.82, 36.5], [-10.68, -1.81, 33.87], [-10.86, -3.81, 31.15], [-10.75, -1.85, 28.31], [-10.84, -4.24, 25.35], [-7.98, 4.78, 36.5], [-1.65, -0.48, 33.87], [-7.97, 4.79, 31.15], [-1.51, -0.54, 28.5], [-7.67, 5.12, 25.09], [-3.18, 0.81, 36.5], [-2.99, 2.83, 33.87], [-3.17, 0.82, 31.15], [-2.87, 2.72, 28.71], [-3.21, 0.79, 26.3], [-4.52, 4.12, 36.5], [-14.14, -1.15, 33.87], [-4.51, 4.13, 31.15], [-14.07, -1.06, 28.7], [-4.07, 4.14, 26.42], [-10.1, 2.13, 36.5], [-9.91, 4.15, 33.87], [-10.09, 2.14, 31.15], [-9.85, 4.27, 28.14], [-10.21, 2.48, 25.31], [-5.29, -1.84, 36.5], [-5.11, 0.18, 33.87], [-5.28, -1.83, 31.15], [-5.27, 0.24, 28.48], [-5.52, -1.65, 25.49], [-6.64, 1.47, 36.5], [-6.45, 3.49, 33.87], [-6.63, 1.48, 31.15], [-6.44, 3.54, 28.39], [-6.44, 2.01, 25.26], [-7.41, -4.48, 36.5], [-7.22, -2.47, 33.87], [-7.4, -4.48, 31.15], [-7.18, -2.53, 28.33], [-7.39, -4.4, 25.21], [-8.75, -1.17, 36.5], [-8.57, 0.84, 33.87], [-8.74, -1.17, 31.15], [-8.6, 0.91, 28.13], [-8.85, -1.38, 25.7]], "largest_force_eV_per_A": 0.063}, "notes_on_the_results": {"warnings": ["The crystals have begun to react or mix, and the values include that. These atoms have lost at least half of their shortest bonds to their own crystal, and are bonded to the other: 1 O of ZrO₂ (from Zr to Lu)."]}, "run_times": ["structure search with the learned potential PET-MAD and D3 (235 atoms): 496 s on 16 vCPUs (AMD EPYC).", "r²SCAN+rVV10 potentials and edges of a bulk crystal in our DFT code (12 atoms): 6 s on 16 vCPUs (AMD EPYC).", "HSE06 band edges of a bulk crystal in our DFT code (12 atoms): 7 s on 16 vCPUs (AMD EPYC).", "r²SCAN+rVV10 relaxation of a slab in our DFT code, 4 runs (55 to 235 atoms): 242 to 15,097 s each on 16 vCPUs (AMD EPYC, Intel Xeon).", "r²SCAN+rVV10 single point of a slab in our DFT code (235 atoms): 3,223 s on 60 vCPUs (Intel Xeon).", "r²SCAN+rVV10 relaxation of a slab in our DFT code (180 atoms): 172 s on 16 vCPUs (Intel Xeon).", "r²SCAN+rVV10 single point of a slab in our DFT code (180 atoms): 320 s on 16 vCPUs (Intel Xeon).", "r²SCAN+rVV10 single point of a slab in our DFT code (55 atoms): 335 s on 16 vCPUs (Intel Xeon)."]}